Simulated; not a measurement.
{"formula": "TaNb6Sb", "space_group": "Pm-3", "property": "orbital make-up of the electronic states", "method": {"name": "r²SCAN, with Löwdin's projections of the states", "program": "our DFT code", "known_error": "In our tests on 61 crystals, our DFT code and VASP agreed within 0.05 eV on a centre and 1 point on a share nine times in ten, but another choice of orbitals often changes a share by 10 to 60% of itself, and typically moves a centre by 0.1 eV, or by 0.3 for an early metal's d and 0.7 for a metal's p."}, "notes": ["Our DFT code projects the states on free atoms' orbitals, made orthogonal by Löwdin's method, and our own script averages over energy, so counts and shares are approximate.", "A shell's centre is the mean energy of the middle 80% of its filled states, over all its element's atoms, and its marks are the means around their 10% and 90% points. Its count includes its share of the bonds, so a formally empty shell has one too.", "Energies are from the Fermi level, and states are counted down to −17 eV. A shell may have gaps between its marks, so its centre is a mean and needn't be a level. Weight in a distant band can pull a mark far out, and the centre too.", "Densities of states are of both spins, and are converged to about 5%, except beside narrow peaks and in dips. Those at the Fermi level are averaged over about 0.1 eV, so beside a steep edge they take in its tail.", "The rest of the states lies in shells that aren't named, such as most elements' outer s, or in no orbital, as between the atoms. Most metals' empty p shells aren't projected on, so their neighbours' counts and shares take in part of that weight.", "These states are calculated without spin–orbit coupling, which would split Sb 5p and Ta 5d."], "values": {"filled_shells": {"Ta 5d": {"electrons_per_atom": 3.8, "centre_eV": -1.97, "lower_mark_eV": -3.3, "upper_mark_eV": -0.5}, "Nb 4d": {"electrons_per_atom": 4.3, "centre_eV": -1.92, "lower_mark_eV": -4.1, "upper_mark_eV": -0.5}, "Sb 5s": {"electrons_per_atom": 1.4, "centre_eV": -10.77, "lower_mark_eV": -11.0, "upper_mark_eV": -7.9}, "Sb 5p": {"electrons_per_atom": 3.4, "centre_eV": -4.31, "lower_mark_eV": -5.5, "upper_mark_eV": -1.9}}, "states_at_the_fermi_level_per_eV_per_atom": 0.44, "mean_states_per_eV_per_atom_in_ranges_from_the_fermi_level": {"−1.5 to 0 eV": 1.12, "−0.3 to 0 eV": 0.78, "0 to 0.3 eV": 0.57, "0 to 1.5 eV": 0.67}, "shares_at_the_fermi_level_percent": {"Nb 4d": 77, "Ta 5d": 12, "Sb 5p": 1, "the rest": 10}, "states_at_the_fermi_level_per_eV_per_atom_of_its_element": {"Ta 5d": 0.41, "Nb 4d": 0.45, "Sb 5s": 0.007, "Sb 5p": 0.022}}, "structure": {"cell": {"a": 5.283}, "sites": [["Ta", "1a", 0, 0, 0], ["Nb", "6f", 0.2436, 0, 0.5], ["Sb", "1b", 0.5, 0.5, 0.5]], "relaxed_in": "r²SCAN", "starting_structure": "a guess, made by putting other elements into another crystal's structure, and relaxing or resizing it with learned potentials"}, "ground_state": {"method": "r²SCAN", "program": "our DFT code", "energy_above_hull_meV_per_atom": 0, "magnetic_order": "none"}, "notes_on_the_results": {"notes": ["Within 1.5 eV of the Fermi level the density of states, per eV and atom and averaged over about 0.1 eV, is highest (1.69) at −1.10 eV. It stays above half of that from −2.73 to −0.43 eV, which reaches beyond those 1.5 eV. Within 1.5 eV of the Fermi level it is lowest (0.41) at +0.05 eV."]}, "run_times": {"this_property": ["Our DFT code, r²SCAN single point with density of states (8 atoms, 7×7×7 k-mesh, 13×13×13 k-mesh for the density of states): 31 s on 4 vCPUs (AMD EPYC)."]}}